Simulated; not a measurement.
{"subject": "Diffusion of F along the (11-21)[1-100] symmetric tilt boundary of Ru (hcp)", "series": ["Solutes and the host's own atoms diffusing along the (11-21)[1-100] symmetric tilt boundary of Ru (hcp), in which the moving element changes", "Diffusion of F along grain boundaries of Ru (hcp), in which the boundary changes", "Diffusion of F along the (11-21)[1-100] symmetric tilt boundary of metals, in which the host changes"], "method": "Plane-wave PAW r²SCAN, at a cutoff of 570 eV, with no spin–orbit coupling, zero-point energy, tunnelling or entropy. The periodic cell has 160 sites and one defect, 9.4 Å from its images. Its size is fixed, as are the atoms at its second boundary, 12.9 Å away. The perfect crystal's cell has 96 sites, and meshes that are about as dense. A learned potential proposed the defect's forms and the hops between them, some of several atoms at once, within about 4.5 Å of the boundary. An optimiser of ours then relaxed on r²SCAN's forces the forms that might be lowest, and the forms and saddles of the lowest routes, aiming at 0.03 eV/Å, on 5 k-points and with a Gaussian smearing of 0.25 eV. Those runs had no spin. Hops in which atoms pass from site to site in a ring round the cell were left out. Each relaxed hop was traced from end to end, in steps that move no atom by more than about 1 Å, so a short one may have no points but its ends and its top. No frequencies were calculated. Each energy is a single point on 29 k-points, with a search for lower electronic states, extrapolated from a smearing of 0.15 eV. There the program solves a few k-points and interpolates to the rest, and the search's trials take a coarser mesh. The other methods are such single points on r²SCAN's deciding structures, on 29 k-points, scaled to their own volume of Ru: PBEsol (510 eV, lengths × 0.9954) and RPBE (510 eV, lengths × 1.0116). Lengths, charges and moments are r²SCAN's. A route is a chain of hops that carries F on without end, at least partly along the named direction, and its migration barrier is its highest point over that defect's lowest form. A guest and its vacancy or extra atom travel together, within about half the cell's width, so routes on which they part are left out. Each activation energy counts from the lowest state in its own cell, so where the boundary binds the mover it can have a higher one than the crystal and still carry more. An activation energy adds the cost of forming that defect from the lowest state of F in the same cell, with the host's atoms taken from or given to the perfect crystal.", "known_errors": "In random cases without a gap, a second search, twice as hard and on another potential, changed the easiest direction's value by 0.03 eV on average (2% of the mean value), and by over 0.1 eV in 4 of 32, and the other direction's by 0.02 eV on average (1% of the mean value), and by over 0.1 eV in 3 of 32. In tests, mostly of metals' grain boundaries, a new search in a cell of about twice the area changed the easiest direction's value by 0.15 eV on average (8% of the mean value), and by over 0.1 eV in 7 of 12, and the other direction's by 0.13 eV on average (6% of the mean value), and by over 0.1 eV in 3 of 11. One ordered boundary or interface at 0 K isn't a real one, which is more disordered and has many routes.", "lab_check": "This sort missed its lab check, of activation energies in metals. Differences between guests in one metal were off by 0.41 eV, or 148% of their measured size. Differences between metals' self-diffusion were off by 0.50 eV, or 54% of their measured size. Most guests' measurements are of the triple product, which includes segregation, and were compared with the route's top over the guest in the perfect crystal. The median of three of our higher-energy boundaries stood for a polycrystal. Each was taken in its easiest direction, though a real polycrystal needs the harder ones too.", "clean_boundary": {"method": "r²SCAN", "crystal": "hcp", "disorientation_deg": 35.21, "energy_J_m2": 0.995, "excess_volume_A": 0.05, "work_of_separation_J_m2": 6.13, "roomiest_hole_radius_A": 1.89, "roomiest_hole_radius_in_the_bulk_A": 1.89, "repeat_in_coincidence_cells": 1, "found_by": "A search of 2,897 trials on interatomic potentials, ranked by the learned PET-MAD, varied the grains' slide, the boundary's number of atoms and its repeat, at the crystal's composition. r²SCAN relaxed the lowest candidates, and this is the lowest of those that ended soundly, or the simplest that ties with it."}, "in_the_perfect_crystal": [{"defect": "F on a site", "searched": {"PET-MAD": {"starts": 5, "forms": 1}, "r²SCAN": {"forms": 1}}, "forms": [{"form": "A", "F": {"neighbours_A": {"Ru": [2.14, 2.15, 2.15]}, "next_atom_beyond_those_A": 2.85, "Voronoi_volume_A3": 13.5, "from_the_nearest_Ru_site_A": 0.73, "Bader_charge_e": -0.68}, "over_the_lowest_form_eV": {"r²SCAN": 0.0}}], "lowest_form_over_the_lowest_state_of_F_here_eV": {"r²SCAN": 0.0, "PBEsol": 0.0, "RPBE": 0.0}}, {"defect": "F in place of Ru, with one Ru vacancy", "not_calculated": "The learned potential put this defect's forms, and any routes that it found, over 1 eV above another's."}, {"defect": "F as an interstitial", "searched": {"PET-MAD": {"starts": 23, "forms": 2, "paths": 28}, "r²SCAN": {"forms": 2, "paths": 4, "further_tops_looked_at": 2}}, "forms": [{"form": "A", "F": {"neighbours_A": {"Ru": [1.93, 1.98, 1.98, 1.98]}, "next_atom_beyond_those_A": 2.79, "Voronoi_volume_A3": 10.5, "Bader_charge_e": -0.7}, "over_the_lowest_form_eV": {"r²SCAN": 0.0}}, {"form": "B", "F": {"neighbours_A": {"Ru": [1.99, 1.99, 1.99, 2.31, 2.32, 2.32]}, "next_atom_beyond_those_A": 3.18, "Voronoi_volume_A3": 9.8, "Bader_charge_e": -0.73}, "over_the_lowest_form_eV": {"r²SCAN": 0.23}}], "lowest_form_over_the_lowest_state_of_F_here_eV": {"r²SCAN": 1.39, "PBEsol": 1.48, "RPBE": 1.5}, "main_hops": [{"hop": 1, "between_forms": ["B", "B"], "atoms_that_move_A": [["F", 2.13]], "F_at_the_top": {"neighbours_A": {"Ru": [1.89, 1.89, 1.89]}, "next_atom_beyond_those_A": 2.69, "Voronoi_volume_A3": 10.0, "Bader_charge_e": -0.7}, "top_over_its_two_ends_eV": {"r²SCAN": [0.32, 0.32]}, "top_over_the_lowest_form_eV": {"r²SCAN": 0.55}}], "lowest_route_in_any_direction": {"hops_in_a_repeat": 2, "repeat_A": 4.26, "highest_hop": 1, "migration_barrier_eV": {"r²SCAN": 0.55, "PBEsol": 0.45, "RPBE": 0.44}}}], "at_the_boundary": [{"defect": "F on a site", "searched": {"PET-MAD": {"starts": 23, "forms": 8}, "r²SCAN": {"forms": 4}}, "forms": [{"form": "A", "F": {"height_A": 0.61, "neighbours_A": {"Ru": [2.18, 2.19, 2.33]}, "next_atom_beyond_those_A": 2.65, "Voronoi_volume_A3": 13.5, "from_the_nearest_Ru_site_A": 0.59, "Bader_charge_e": -0.7}, "over_the_lowest_form_eV": {"r²SCAN": 0.0}}, {"form": "B", "F": {"height_A": 1.42, "neighbours_A": {"Ru": [2.17, 2.18, 2.33, 2.45]}, "next_atom_beyond_those_A": 2.82, "Voronoi_volume_A3": 13.7, "from_the_nearest_Ru_site_A": 0.76, "Bader_charge_e": -0.7}, "over_the_lowest_form_eV": {"r²SCAN": 0.09}}, {"form": "C", "F": {"height_A": 0.77, "neighbours_A": {"Ru": [2.15, 2.2, 2.31]}, "next_atom_beyond_those_A": 2.68, "Voronoi_volume_A3": 13.6, "from_the_nearest_Ru_site_A": 0.68, "Bader_charge_e": -0.71}, "over_the_lowest_form_eV": {"r²SCAN": 0.1}}, {"form": "D", "F": {"height_A": 0.82, "neighbours_A": {"Ru": [2.18, 2.18, 2.29, 2.47]}, "next_atom_beyond_those_A": 2.82, "Voronoi_volume_A3": 13.6, "from_the_nearest_Ru_site_A": 0.62, "Bader_charge_e": -0.7}, "over_the_lowest_form_eV": {"r²SCAN": 0.15}}], "lowest_form_over_the_lowest_state_of_F_here_eV": {"r²SCAN": 0.0, "PBEsol": 0.0, "RPBE": 0.0}}, {"defect": "F in place of Ru, with one Ru vacancy", "searched": {"PET-MAD": {"starts": 267, "forms": 222, "paths": 1549}, "r²SCAN": {"forms": 24, "paths": 17, "further_tops_looked_at": 26}}, "forms": [{"form": "A", "F": {"height_A": 1.18, "neighbours_A": {"Ru": [2.13, 2.2, 2.21]}, "next_atom_beyond_those_A": 2.7, "Voronoi_volume_A3": 15.9, "from_the_nearest_Ru_site_A": 1.3, "Bader_charge_e": -0.71}, "emptiest_Ru_site_before_it_was_emptied": {"height_A": 0.72, "neighbours_A": {"Ru": [2.52, 2.57, 2.61, 2.64, 2.65, 2.65, 2.66, 2.67, 2.7, 2.72, 2.99, 3.11]}, "next_atom_beyond_those_A": 3.41, "Voronoi_volume_A3": 13.7}, "nearest_atom_to_that_site_now_A": 1.39, "F_to_that_A": 1.39, "over_the_lowest_form_eV": {"r²SCAN": 0.0}}, {"form": "B", "F": {"height_A": 1.13, "neighbours_A": {"Ru": [2.18, 2.2]}, "next_atom_beyond_those_A": 2.58, "Voronoi_volume_A3": 16.5, "from_the_nearest_Ru_site_A": 1.21, "Bader_charge_e": -0.71}, "emptiest_Ru_site_before_it_was_emptied": {"height_A": 0.72, "neighbours_A": {"Ru": [2.52, 2.57, 2.61, 2.64, 2.65, 2.65, 2.66, 2.67, 2.7, 2.72, 2.99, 3.11]}, "next_atom_beyond_those_A": 3.41, "Voronoi_volume_A3": 13.7}, "nearest_atom_to_that_site_now_A": 1.37, "F_to_that_A": 1.37, "over_the_lowest_form_eV": {"r²SCAN": 0.03}}, {"form": "C", "F": {"height_A": 0.37, "neighbours_A": {"Ru": [2.21, 2.27, 2.38, 2.47]}, "next_atom_beyond_those_A": 2.99, "Voronoi_volume_A3": 16.3, "from_the_nearest_Ru_site_A": 1.31, "Bader_charge_e": -0.71}, "emptiest_Ru_site_before_it_was_emptied": {"height_A": 0.0, "neighbours_A": {"Ru": [2.58, 2.58, 2.61, 2.61, 2.65, 2.65, 2.71, 2.71, 2.78, 2.78, 2.85, 2.85]}, "next_atom_beyond_those_A": 3.63, "Voronoi_volume_A3": 13.7}, "nearest_atom_to_that_site_now_A": 1.31, "F_to_that_A": 1.31, "over_the_lowest_form_eV": {"r²SCAN": 0.07}}, {"form": "D", "F": {"height_A": 0.44, "neighbours_A": {"Ru": [2.2, 2.22, 2.26, 2.45]}, "next_atom_beyond_those_A": 2.98, "Voronoi_volume_A3": 16.0, "from_the_nearest_Ru_site_A": 1.31, "Bader_charge_e": -0.71}, "emptiest_Ru_site_before_it_was_emptied": {"height_A": 0.0, "neighbours_A": {"Ru": [2.58, 2.58, 2.61, 2.61, 2.65, 2.65, 2.71, 2.71, 2.78, 2.78, 2.85, 2.85]}, "next_atom_beyond_those_A": 3.63, "Voronoi_volume_A3": 13.7}, "nearest_atom_to_that_site_now_A": 1.35, "F_to_that_A": 1.35, "over_the_lowest_form_eV": {"r²SCAN": 0.13}}, {"form": "E", "F": {"height_A": 0.83, "neighbours_A": {"Ru": [2.18, 2.21, 2.34, 2.42]}, "next_atom_beyond_those_A": 2.82, "Voronoi_volume_A3": 13.4, "from_the_nearest_Ru_site_A": 0.56, "Bader_charge_e": -0.71}, "emptiest_Ru_site_before_it_was_emptied": {"height_A": 0.72, "neighbours_A": {"Ru": [2.52, 2.57, 2.61, 2.64, 2.65, 2.65, 2.66, 2.67, 2.7, 2.72, 2.99, 3.11]}, "next_atom_beyond_those_A": 3.41, "Voronoi_volume_A3": 13.7}, "nearest_atom_to_that_site_now_A": 2.32, "F_to_that_A": 4.57, "over_the_lowest_form_eV": {"r²SCAN": 0.89}}, {"form": "F", "F": {"height_A": 0.88, "neighbours_A": {"Ru": [2.21, 2.23, 2.25]}, "next_atom_beyond_those_A": 2.67, "Voronoi_volume_A3": 13.3, "from_the_nearest_Ru_site_A": 0.49, "Bader_charge_e": -0.71}, "emptiest_Ru_site_before_it_was_emptied": {"height_A": 0.72, "neighbours_A": {"Ru": [2.52, 2.57, 2.61, 2.64, 2.65, 2.65, 2.66, 2.67, 2.7, 2.72, 2.99, 3.11]}, "next_atom_beyond_those_A": 3.41, "Voronoi_volume_A3": 13.7}, "nearest_atom_to_that_site_now_A": 2.38, "F_to_that_A": 3.76, "over_the_lowest_form_eV": {"r²SCAN": 1.06}}, {"form": "G", "F": {"height_A": 0.85, "neighbours_A": {"Ru": [2.14, 2.18, 2.19]}, "next_atom_beyond_those_A": 2.52, "Voronoi_volume_A3": 13.4, "from_the_nearest_Ru_site_A": 0.7, "Bader_charge_e": -0.7}, "emptiest_Ru_site_before_it_was_emptied": {"height_A": 1.34, "neighbours_A": {"Ru": [2.57, 2.58, 2.58, 2.63, 2.67, 2.67, 2.68, 2.69, 2.69, 2.7, 2.85, 3.11]}, "next_atom_beyond_those_A": 3.41, "Voronoi_volume_A3": 13.7}, "nearest_atom_to_that_site_now_A": 2.22, "F_to_that_A": 3.38, "over_the_lowest_form_eV": {"r²SCAN": 1.18}}], "lowest_form_over_the_lowest_state_of_F_here_eV": {"r²SCAN": 0.93, "PBEsol": 1.13, "RPBE": 0.87}, "main_hops": [{"hop": 1, "between_forms": ["A", "C"], "atoms_that_move_A": [["Ru", 2.3], ["F", 1.47]], "F_at_the_top": {"height_A": 0.18, "neighbours_A": {"Ru": [2.1, 2.18, 2.19]}, "next_atom_beyond_those_A": 2.88, "Voronoi_volume_A3": 13.7, "Bader_charge_e": -0.71, "moment_muB": 0.02}, "top_over_its_two_ends_eV": {"r²SCAN": [1.85, 1.78]}, "top_over_the_lowest_form_eV": {"r²SCAN": 1.85}}, {"hop": 2, "between_forms": ["one that isn't listed", "one that isn't listed"], "atoms_that_move_A": [["Ru", 2.22]], "Ru_at_the_top": {"height_A": 0.71, "neighbours_A": {"Ru": [2.5, 2.5, 2.59, 2.63, 2.83, 2.87, 2.91, 2.95, 3.06, 3.09]}, "next_atom_beyond_those_A": 3.15, "Voronoi_volume_A3": 16.8, "Bader_charge_e": 0.07}, "top_over_the_lowest_form_eV": {"r²SCAN": 1.88}}, {"hop": 3, "between_forms": ["A", "one that isn't listed"], "atoms_that_move_A": [["Ru", 2.38]], "Ru_at_the_top": {"height_A": 0.28, "neighbours_A": {"Ru": [2.39, 2.44, 2.49, 2.5, 2.71, 2.97, 3.02], "F": [2.86]}, "next_atom_beyond_those_A": 3.06, "Voronoi_volume_A3": 16.0, "Bader_charge_e": 0.08}, "top_over_the_lowest_form_eV": {"r²SCAN": 1.89}}, {"hop": 4, "between_forms": ["one that isn't listed", "F"], "atoms_that_move_A": [["Ru", 2.29], ["F", 1.0]], "F_at_the_top": {"height_A": 0.78, "neighbours_A": {"Ru": [2.17, 2.26, 2.33, 2.34]}, "next_atom_beyond_those_A": 2.7, "Voronoi_volume_A3": 14.2, "Bader_charge_e": -0.72}, "top_over_the_lowest_form_eV": {"r²SCAN": 1.92}}, {"hop": 5, "between_forms": ["D", "D"], "atoms_that_move_A": [["Ru", 2.22], ["F", 1.52]], "F_at_the_top": {"height_A": 0.41, "neighbours_A": {"Ru": [2.15, 2.16, 2.23]}, "next_atom_beyond_those_A": 2.9, "Voronoi_volume_A3": 14.2, "Bader_charge_e": -0.72, "moment_muB": 0.03}, "top_over_its_two_ends_eV": {"r²SCAN": [1.8, 1.8]}, "top_over_the_lowest_form_eV": {"r²SCAN": 1.93}}, {"hop": 6, "between_forms": ["F", "G"], "atoms_that_move_A": [["F", 3.28]], "F_at_the_top": {"height_A": 1.06, "neighbours_A": {"Ru": [2.01, 2.05, 2.1, 2.16]}, "next_atom_beyond_those_A": 2.98, "Voronoi_volume_A3": 14.6, "Bader_charge_e": -0.72}, "top_over_its_two_ends_eV": {"r²SCAN": [0.89, 0.77]}, "top_over_the_lowest_form_eV": {"r²SCAN": 1.95}}, {"hop": 7, "between_forms": ["E", "G"], "atoms_that_move_A": [["Ru", 2.1]], "Ru_at_the_top": {"height_A": 0.87, "neighbours_A": {"Ru": [2.43, 2.5, 2.54, 2.63, 2.65]}, "next_atom_beyond_those_A": 3.03, "Voronoi_volume_A3": 17.0, "Bader_charge_e": 0.04}, "top_over_its_two_ends_eV": {"r²SCAN": [1.08, 0.79]}, "top_over_the_lowest_form_eV": {"r²SCAN": 1.97}}], "lowest_route_along_[1-100]": {"hops_in_a_repeat": 15, "repeat_A": {"[1-100]": 9.37, "[11-2-6]": 0.0}, "highest_hop": 5, "migration_barrier_eV": {"r²SCAN": 1.93, "PBEsol": 1.98, "RPBE": 1.79}}, "lowest_route_along_[11-2-6]": {"hops_in_a_repeat": 14, "repeat_A": {"[1-100]": 2.34, "[11-2-6]": 4.47}, "highest_hop": 7, "migration_barrier_eV": {"r²SCAN": 1.97, "PBEsol": 2.12, "RPBE": 1.91}}}, {"defect": "F as an interstitial", "searched": {"PET-MAD": {"starts": 76, "forms": 27, "paths": 625}, "r²SCAN": {"forms": 11, "paths": 6, "further_tops_looked_at": 12}}, "forms": [{"form": "A", "F": {"height_A": 1.54, "neighbours_A": {"Ru": [1.99, 2.02, 2.05, 2.05]}, "next_atom_beyond_those_A": 2.81, "Voronoi_volume_A3": 11.0, "Bader_charge_e": -0.71}, "over_the_lowest_form_eV": {"r²SCAN": 0.0}}, {"form": "B", "F": {"height_A": 0.7, "neighbours_A": {"Ru": [1.99, 2.01, 2.01, 2.1]}, "next_atom_beyond_those_A": 2.71, "Voronoi_volume_A3": 10.7, "Bader_charge_e": -0.71}, "over_the_lowest_form_eV": {"r²SCAN": 0.0}}, {"form": "C", "F": {"height_A": 0.68, "neighbours_A": {"Ru": [1.98, 2.01, 2.01, 2.07]}, "next_atom_beyond_those_A": 2.62, "Voronoi_volume_A3": 10.5, "Bader_charge_e": -0.71}, "over_the_lowest_form_eV": {"r²SCAN": 0.05}}, {"form": "D", "F": {"height_A": 1.33, "neighbours_A": {"Ru": [1.97, 2.01, 2.02, 2.05]}, "next_atom_beyond_those_A": 2.7, "Voronoi_volume_A3": 10.7, "Bader_charge_e": -0.7}, "over_the_lowest_form_eV": {"r²SCAN": 0.07}}, {"form": "E", "F": {"height_A": 0.07, "neighbours_A": {"Ru": [1.96, 2.01, 2.01, 2.09]}, "next_atom_beyond_those_A": 2.82, "Voronoi_volume_A3": 10.8, "Bader_charge_e": -0.71}, "over_the_lowest_form_eV": {"r²SCAN": 0.09}}, {"form": "F", "F": {"height_A": 0.54, "neighbours_A": {"Ru": [1.94, 2.0, 2.01, 2.07]}, "next_atom_beyond_those_A": 2.87, "Voronoi_volume_A3": 10.8, "Bader_charge_e": -0.71}, "over_the_lowest_form_eV": {"r²SCAN": 0.48}}], "lowest_form_over_the_lowest_state_of_F_here_eV": {"r²SCAN": 1.37, "PBEsol": 1.44, "RPBE": 1.42}, "main_hops": [{"hop": 1, "between_forms": ["C", "E"], "atoms_that_move_A": [["F", 1.64]], "F_at_the_top": {"height_A": 0.02, "neighbours_A": {"Ru": [1.96, 2.01, 2.03]}, "next_atom_beyond_those_A": 2.29, "Voronoi_volume_A3": 10.5, "Bader_charge_e": -0.73}, "top_over_its_two_ends_eV": {"r²SCAN": [0.42, 0.38]}, "top_over_the_lowest_form_eV": {"r²SCAN": 0.47}}, {"hop": 2, "between_forms": ["C", "F"], "atoms_that_move_A": [["F", 1.19]], "F_at_the_top": {"height_A": 0.54, "neighbours_A": {"Ru": [1.94, 1.95, 2.0, 2.28, 2.4]}, "next_atom_beyond_those_A": 2.89, "Voronoi_volume_A3": 10.6, "Bader_charge_e": -0.72}, "top_over_its_two_ends_eV": {"r²SCAN": [0.63, 0.2]}, "top_over_the_lowest_form_eV": {"r²SCAN": 0.68}}, {"hop": 3, "between_forms": ["B", "E"], "atoms_that_move_A": [["F", 2.38]], "F_at_the_top": {"height_A": 0.05, "neighbours_A": {"Ru": [1.93, 1.94, 1.98]}, "next_atom_beyond_those_A": 2.37, "Voronoi_volume_A3": 10.7, "Bader_charge_e": -0.71}, "top_over_its_two_ends_eV": {"r²SCAN": [0.74, 0.65]}, "top_over_the_lowest_form_eV": {"r²SCAN": 0.74}}, {"hop": 4, "between_forms": ["B", "F"], "atoms_that_move_A": [["F", 1.81]], "F_at_the_top": {"height_A": 0.58, "neighbours_A": {"Ru": [1.92, 1.98, 2.0]}, "next_atom_beyond_those_A": 2.41, "Voronoi_volume_A3": 10.6, "Bader_charge_e": -0.72}, "top_over_its_two_ends_eV": {"r²SCAN": [0.82, 0.34]}, "top_over_the_lowest_form_eV": {"r²SCAN": 0.82}}], "lowest_route_along_[1-100]": {"hops_in_a_repeat": 4, "repeat_A": {"[1-100]": 2.34, "[11-2-6]": 4.47}, "highest_hop": 4, "migration_barrier_eV": {"r²SCAN": 0.82, "PBEsol": 0.8, "RPBE": 0.73}}, "lowest_route_along_[11-2-6]": {"hops_in_a_repeat": 4, "repeat_A": {"[1-100]": 2.34, "[11-2-6]": 4.47}, "highest_hop": 4, "migration_barrier_eV": {"r²SCAN": 0.82, "PBEsol": 0.8, "RPBE": 0.73}}}], "result": {"in the perfect crystal": {"carried_in_r²SCAN_by": "F as an interstitial", "activation_energy_eV": {"r²SCAN": 1.94, "PBEsol": 1.92, "RPBE": 1.95}}, "along [1-100]": {"carried_in_r²SCAN_by": "F as an interstitial", "activation_energy_eV": {"r²SCAN": 2.2, "PBEsol": 2.25, "RPBE": 2.15}}, "along [11-2-6]": {"carried_in_r²SCAN_by": "F as an interstitial", "activation_energy_eV": {"r²SCAN": 2.2, "PBEsol": 2.25, "RPBE": 2.15}}, "segregation_energy_eV_negative_if_bound": {"r²SCAN": -1.14, "PBEsol": -1.16, "RPBE": -1.06}, "easiest_top_over_the_lowest_state_in_the_perfect_crystal_eV": {"r²SCAN": 1.06, "PBEsol": 1.09, "RPBE": 1.1}, "easiest_direction_less_the_perfect_crystal_eV": {"r²SCAN": 0.26, "PBEsol": 0.32, "RPBE": 0.21}, "agreement": "The methods agree on the sign. In r²SCAN, PBEsol and RPBE the activation energy is higher along the boundary. They span 0.11 eV, or 34% of the largest.", "with_the_segregation_energy_counted": {"about": "That difference plus the segregation energy is the change in the activation energy of the flux of F, while it's dilute and in equilibrium with the perfect crystal. A strongly bound one soon fills its sites, and then gains less.", "easiest_direction_less_the_perfect_crystal_eV": {"r²SCAN": -0.88, "PBEsol": -0.84, "RPBE": -0.85}, "agreement": "The methods agree on the sign. In r²SCAN, PBEsol and RPBE that flux has a lower activation energy along the boundary. They span 0.04 eV, or 5% of the largest."}, "log10_rates": {"about": "The common logarithm of (kT/h) exp(−E/kT), per second, with that activation energy as E. The prefactor is assumed, and entropies and correlation are left out, so it may be off by a few powers of ten.", "at_100_C": {"easiest direction": {"r²SCAN": -16.8, "PBEsol": -17.5, "RPBE": -16.1, "spread": 1.4}, "perfect crystal": {"r²SCAN": -13.3, "PBEsol": -13.0, "RPBE": -13.4, "spread": 0.4}}, "at_400_C": {"easiest direction": {"r²SCAN": -3.3, "PBEsol": -3.7, "RPBE": -2.9, "spread": 0.8}, "perfect crystal": {"r²SCAN": -1.4, "PBEsol": -1.2, "RPBE": -1.5, "spread": 0.3}}}}, "structures": {"of": "F as an interstitial, at the boundary, relaxed in r²SCAN", "cell_A": [[9.3673, 0.0, 0.0], [-4.6836, 8.9433, 0.0], [0.0, 0.0, 25.8807]], "boundary_at_z_A": 12.94, "symbols": "Ru Ru Ru Ru Ru Ru Ru Ru Ru Ru Ru Ru Ru Ru Ru Ru Ru Ru Ru Ru Ru Ru Ru Ru Ru Ru Ru Ru Ru Ru Ru Ru Ru Ru Ru Ru Ru Ru Ru Ru Ru Ru Ru Ru Ru Ru Ru Ru Ru Ru Ru Ru Ru Ru Ru Ru Ru Ru Ru Ru Ru Ru Ru Ru Ru Ru Ru Ru Ru Ru Ru Ru Ru Ru Ru Ru Ru Ru Ru Ru Ru Ru Ru Ru Ru Ru Ru Ru Ru Ru Ru Ru Ru Ru Ru Ru Ru Ru Ru Ru Ru Ru Ru Ru Ru Ru Ru Ru Ru Ru Ru Ru Ru Ru Ru Ru Ru Ru Ru Ru Ru Ru Ru Ru Ru Ru Ru Ru Ru Ru Ru Ru Ru Ru Ru Ru Ru Ru Ru Ru Ru Ru Ru Ru Ru Ru Ru Ru Ru Ru Ru Ru Ru Ru Ru Ru Ru Ru Ru Ru F", "lowest_form_A": [[2.34, 2.52, 0.0], [1.03, 0.38, 0.72], [0.16, 2.82, 1.34], [3.35, 0.81, 1.94], [1.33, 0.81, 23.94], [-0.16, 2.82, 24.54], [3.65, 0.38, 25.16], [0.0, 6.99, 0.0], [-1.31, 4.85, 0.72], [-2.18, 7.29, 1.34], [1.01, 5.28, 1.94], [-1.01, 5.28, 23.94], [-2.5, 7.29, 24.54], [1.31, 4.85, 25.16], [7.02, 2.52, 0.0], [5.72, 0.38, 0.72], [4.84, 2.82, 1.34], [8.03, 0.81, 1.94], [6.02, 0.81, 23.94], [4.53, 2.82, 24.54], [8.33, 0.38, 25.16], [4.68, 6.99, 0.0], [3.38, 4.85, 0.72], [2.5, 7.29, 1.34], [5.69, 5.28, 1.94], [3.68, 5.28, 23.94], [2.18, 7.29, 24.54], [5.99, 4.85, 25.16], [2.5, 3.23, 2.6], [0.97, 1.2, 3.24], [0.19, 3.65, 3.88], [3.31, 1.62, 4.51], [2.52, 4.06, 5.17], [0.97, 2.03, 5.82], [2.52, 0.0, 6.46], [3.3, 2.44, 7.09], [0.18, 0.41, 7.73], [0.96, 2.84, 8.4], [2.54, 0.8, 9.05], [-1.38, 3.24, 9.67], [0.16, 1.21, 10.34], [0.79, 3.72, 10.92], [2.5, 1.13, 11.82], [-1.32, 4.07, 12.26], [0.03, 1.93, 12.94], [1.31, 4.1, 13.64], [2.21, 1.68, 14.34], [-0.96, 3.66, 14.92], [-0.15, 1.24, 15.58], [1.36, 3.29, 16.22], [2.16, 0.83, 16.86], [-0.96, 2.86, 17.5], [-0.18, 0.41, 18.15], [1.38, 2.44, 18.79], [2.16, 0.0, 19.43], [-0.97, 2.04, 20.06], [2.16, 4.07, 20.71], [1.38, 1.62, 21.36], [-0.19, 3.65, 22.0], [3.71, 1.2, 22.64], [2.18, 3.23, 23.28], [0.16, 7.7, 2.6], [-1.37, 5.67, 3.24], [-2.16, 8.12, 3.88], [0.97, 6.09, 4.53], [0.18, 8.53, 5.17], [-1.38, 6.5, 5.81], [0.18, 4.47, 6.45], [0.96, 6.91, 7.09], [-2.16, 4.86, 7.73], [-1.38, 7.31, 8.38], [0.16, 5.29, 9.01], [-3.7, 7.74, 9.62], [-2.21, 5.68, 10.3], [-1.32, 8.01, 10.94], [0.16, 6.1, 11.62], [-3.79, 8.39, 12.26], [-2.36, 6.39, 12.96], [-1.01, 8.56, 13.69], [-0.14, 6.12, 14.29], [-3.34, 8.15, 14.9], [-2.51, 5.71, 15.56], [-0.98, 7.75, 16.21], [-0.19, 5.3, 16.85], [-3.31, 7.33, 17.5], [-2.52, 4.89, 18.15], [-0.97, 6.92, 18.8], [-0.18, 4.47, 19.43], [-3.31, 6.51, 20.06], [-0.18, 8.54, 20.71], [-0.97, 6.1, 21.35], [-2.53, 8.13, 22.0], [1.37, 5.67, 22.64], [-0.16, 7.7, 23.28], [7.18, 3.22, 2.6], [5.66, 1.2, 3.24], [4.87, 3.65, 3.88], [7.99, 1.62, 4.53], [7.21, 4.06, 5.17], [5.65, 2.02, 5.82], [7.21, 0.0, 6.46], [8.0, 2.43, 7.09], [4.86, 0.4, 7.74], [5.64, 2.83, 8.38], [7.21, 0.8, 9.05], [3.39, 3.3, 9.5], [4.82, 1.2, 10.32], [5.64, 3.61, 10.99], [7.2, 1.63, 11.61], [3.7, 4.36, 12.58], [4.69, 1.94, 12.98], [6.0, 4.07, 13.7], [6.86, 1.66, 14.32], [3.69, 3.69, 14.99], [4.54, 1.25, 15.59], [6.06, 3.27, 16.23], [6.84, 0.83, 16.86], [3.72, 2.85, 17.53], [4.5, 0.41, 18.15], [6.06, 2.44, 18.8], [6.84, 0.0, 19.43], [3.72, 2.04, 20.07], [6.84, 4.07, 20.71], [6.06, 1.62, 21.36], [4.5, 3.66, 22.01], [8.4, 1.2, 22.64], [6.87, 3.23, 23.28], [4.84, 7.7, 2.6], [3.31, 5.67, 3.24], [2.53, 8.12, 3.88], [5.65, 6.09, 4.52], [4.87, 8.54, 5.17], [3.31, 6.5, 5.81], [4.86, 4.47, 6.44], [5.65, 6.91, 7.08], [2.52, 4.89, 7.71], [3.3, 7.3, 8.39], [4.89, 5.3, 9.01], [0.97, 7.71, 9.68], [2.49, 5.69, 10.34], [3.32, 8.1, 10.98], [4.89, 6.14, 11.48], [1.05, 8.58, 12.22], [2.23, 6.48, 13.03], [3.6, 8.59, 13.71], [4.53, 6.1, 14.28], [1.32, 8.14, 14.92], [2.17, 5.73, 15.58], [3.72, 7.75, 16.21], [4.5, 5.3, 16.86], [1.38, 7.32, 17.5], [2.16, 4.88, 18.16], [3.72, 6.92, 18.8], [4.5, 4.48, 19.43], [1.37, 6.51, 20.07], [4.5, 8.54, 20.71], [3.72, 6.1, 21.36], [2.15, 8.13, 22.0], [6.05, 5.67, 22.64], [4.53, 7.7, 23.28], [2.65, 3.07, 11.4]], "top_of_the_easiest_route_A": [[2.34, 2.52, 0.0], [1.03, 0.38, 0.72], [0.16, 2.82, 1.34], [3.35, 0.81, 1.94], [1.33, 0.81, 23.94], [-0.16, 2.82, 24.54], [3.65, 0.38, 25.16], [0.0, 6.99, 0.0], [-1.31, 4.85, 0.72], [-2.18, 7.29, 1.34], [1.01, 5.28, 1.94], [-1.01, 5.28, 23.94], [-2.5, 7.29, 24.54], [1.31, 4.85, 25.16], [7.02, 2.52, 0.0], [5.72, 0.38, 0.72], [4.84, 2.82, 1.34], [8.03, 0.81, 1.94], [6.02, 0.81, 23.94], [4.53, 2.82, 24.54], [8.33, 0.38, 25.16], [4.68, 6.99, 0.0], [3.38, 4.85, 0.72], [2.5, 7.29, 1.34], [5.69, 5.28, 1.94], [3.68, 5.28, 23.94], [2.18, 7.29, 24.54], [5.99, 4.85, 25.16], [2.5, 3.22, 2.6], [0.98, 1.18, 3.24], [0.19, 3.63, 3.87], [3.32, 1.59, 4.52], [2.53, 4.03, 5.17], [0.98, 1.99, 5.81], [2.53, -0.05, 6.44], [3.32, 2.38, 7.08], [0.2, 0.34, 7.71], [0.98, 2.78, 8.37], [2.56, 0.73, 9.01], [-1.37, 3.18, 9.64], [0.2, 1.15, 10.26], [1.0, 3.56, 10.98], [2.56, 1.51, 11.56], [-1.46, 4.1, 11.96], [0.39, 1.66, 12.73], [1.36, 4.15, 13.68], [2.23, 1.74, 14.35], [-1.1, 3.84, 15.24], [-0.18, 1.28, 15.6], [1.35, 3.35, 16.22], [2.13, 0.89, 16.85], [-0.96, 2.91, 17.56], [-0.21, 0.47, 18.15], [1.35, 2.49, 18.8], [2.15, 0.05, 19.44], [-0.98, 2.07, 20.09], [2.15, 4.1, 20.71], [1.37, 1.65, 21.36], [-0.19, 3.68, 22.01], [3.71, 1.22, 22.64], [2.18, 3.24, 23.28], [0.16, 7.69, 2.6], [-1.36, 5.65, 3.24], [-2.15, 8.1, 3.87], [0.97, 6.06, 4.52], [0.19, 8.5, 5.17], [-1.36, 6.46, 5.81], [0.19, 4.42, 6.45], [0.98, 6.85, 7.08], [-2.15, 4.82, 7.71], [-1.35, 7.26, 8.35], [0.2, 5.22, 9.02], [-3.72, 7.66, 9.64], [-2.19, 5.66, 10.23], [-1.29, 8.04, 10.95], [0.18, 6.01, 11.62], [-3.59, 8.36, 12.14], [-2.26, 6.35, 12.89], [-1.09, 8.6, 13.62], [-0.16, 6.17, 14.33], [-3.36, 8.23, 14.88], [-2.54, 5.84, 15.59], [-0.99, 7.82, 16.21], [-0.18, 5.4, 16.93], [-3.33, 7.39, 17.5], [-2.55, 4.95, 18.17], [-0.98, 6.97, 18.81], [-0.19, 4.52, 19.46], [-3.32, 6.55, 20.07], [-0.19, 8.58, 20.71], [-0.97, 6.13, 21.36], [-2.54, 8.15, 22.01], [1.37, 5.69, 22.64], [-0.16, 7.71, 23.28], [7.18, 3.22, 2.6], [5.66, 1.18, 3.24], [4.87, 3.63, 3.87], [8.0, 1.59, 4.52], [7.21, 4.03, 5.16], [5.66, 1.99, 5.81], [7.22, -0.05, 6.45], [8.0, 2.38, 7.07], [4.89, 0.35, 7.72], [5.66, 2.78, 8.37], [7.24, 0.74, 9.02], [3.32, 3.18, 9.67], [4.9, 1.15, 10.3], [5.68, 3.56, 10.92], [7.22, 1.52, 11.6], [3.35, 3.99, 12.21], [4.77, 1.93, 12.88], [5.96, 4.15, 13.65], [6.77, 1.7, 14.4], [3.69, 3.75, 14.92], [4.53, 1.29, 15.56], [5.99, 3.35, 16.25], [6.83, 0.88, 16.86], [3.7, 2.9, 17.51], [4.48, 0.46, 18.15], [6.04, 2.49, 18.81], [6.83, 0.05, 19.45], [3.7, 2.08, 20.07], [6.83, 4.1, 20.71], [6.05, 1.66, 21.36], [4.49, 3.68, 22.01], [8.39, 1.22, 22.65], [6.86, 3.24, 23.29], [4.84, 7.69, 2.6], [3.32, 5.65, 3.24], [2.53, 8.1, 3.87], [5.66, 6.06, 4.52], [4.87, 8.5, 5.16], [3.32, 6.46, 5.81], [4.87, 4.42, 6.44], [5.66, 6.85, 7.08], [2.53, 4.81, 7.73], [3.32, 7.25, 8.37], [4.87, 5.22, 9.01], [1.0, 7.64, 9.68], [2.52, 5.62, 10.32], [3.37, 8.04, 10.97], [4.84, 5.99, 11.6], [1.04, 8.48, 12.21], [2.42, 6.4, 12.89], [3.59, 8.66, 13.61], [4.52, 6.21, 14.3], [1.33, 8.19, 14.9], [2.19, 5.79, 15.56], [3.69, 7.82, 16.2], [4.47, 5.37, 16.85], [1.38, 7.4, 17.5], [2.15, 4.94, 18.16], [3.7, 6.97, 18.8], [4.49, 4.52, 19.43], [1.36, 6.55, 20.07], [4.49, 8.57, 20.71], [3.71, 6.12, 21.35], [2.15, 8.15, 22.0], [6.05, 5.69, 22.64], [4.52, 7.71, 23.28], [8.59, 3.05, 13.52]]}, "run_times": ["search for forms and paths on the learned potential PET-MAD, 25 runs (95 to 161 atoms): 2 to 1,814 s each on 8 vCPUs (AMD EPYC, Intel Xeon).", "search for forms and paths on the learned potential PET-MAD, 3 runs (159 to 161 atoms): 2 to 7,819 s each on 16 vCPUs (AMD EPYC, Intel Xeon).", "force constants on the learned potential PET-MAD, from which DFT's optimiser starts, 28 runs (159 to 161 atoms): 43 to 216 s each on 8 vCPUs (AMD EPYC, Intel Xeon).", "r²SCAN relaxations of forms, paths and saddles in the DFT code, 34 runs (159 to 161 atoms): 18 to 196 s each on one H100.", "r²SCAN single point, with a search for lower electronic states, in the DFT code, 34 runs (96 to 161 atoms): 33 to 109 s each on one H100.", "PBEsol stresses of the perfect crystal, for its lattice, in the DFT code (2 atoms): 13 s on 16 vCPUs (AMD EPYC).", "PBEsol single point, with a search for lower electronic states, in the DFT code, 13 runs (159 to 161 atoms): 32 to 52 s each on one H100.", "RPBE stresses of the perfect crystal, for its lattice, in the DFT code (2 atoms): 13 s on 16 vCPUs (AMD EPYC).", "RPBE single point, with a search for lower electronic states, in the DFT code, 13 runs (159 to 161 atoms): 35 to 49 s each on one H100.", "PBEsol single point, with a search for lower electronic states, in the DFT code (160 atoms): 621 s on 16 vCPUs (AMD EPYC).", "RPBE single point, with a search for lower electronic states, in the DFT code (160 atoms): 662 s on 16 vCPUs (AMD EPYC).", "r²SCAN relaxations of forms, paths and saddles in the DFT code, 8 runs (96 to 97 atoms): 221 to 1,678 s each on 8 vCPUs (AMD EPYC 9755, Intel Xeon).", "PBEsol single point, with a search for lower electronic states, in the DFT code, 4 runs (96 to 97 atoms): 311 to 858 s each on 8 vCPUs (AMD EPYC, AMD EPYC 9755).", "RPBE single point, with a search for lower electronic states, in the DFT code, 4 runs (96 to 97 atoms): 413 to 688 s each on 8 vCPUs (AMD EPYC, AMD EPYC 9755)."]}